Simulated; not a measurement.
{"formula": "Ra2SrRhO6", "space_group": "Fm-3m", "property": "magnetic ground state among collinear orders", "method": {"name": "r²SCAN", "program": "dft", "known_error": "On insulators without a U in our tests, it told rightly whether a magnet has a net moment or is an antiferromagnet in 124 of 135, missed measured ordered moments by 0.4 μB on average, and gave an order to 9 of 22 that really have none."}, "notes": ["The moments are spins alone, and a site's is that within a sphere whose radius is about 0.4 of its atom's shortest bond. That holds only a third to three quarters of a 4d or 5d ion's spin.", "The values with spin–orbit coupling rest on a further run, with no atom moved and the spins started along c. All the others leave it out.", "Nearly all the compounds of Ra from which the hull is built are copies of like elements' compounds, so a missing competing phase is likelier than usual.", "The magnetic orders were compared without spin–orbit coupling, which is strong on Rh, and can change which is lowest."], "caution": "Some of these results are doubtful; see the notes after them.", "values": {"magnetic_order": "antiferromagnetic", "kind_of_order_is_decided_in_this_method": true, "net_moment_μB_per_formula_unit": 0.0, "site_moments_μB": {"Rh": [1.27, -1.27], "O": [0.17, -0.17]}, "with_spin_orbit": {"sizes_of_spin_moments_μB": {"Rh": 1.26, "O": 0.17}}, "without_it_on_the_same_k_points": {"sizes_of_spin_moments_μB": {"Rh": 1.27, "O": 0.17}}, "list_of_orders": [{"order": "the ground state's order (spins opposed in 2/3 of the Rh–Rh pairs at 6.10 Å)", "energy_meV_per_magnetic_atom": -40}, {"order": "spins opposed in half of the Rh–Rh pairs at 6.10 Å", "energy_meV_per_magnetic_atom": -32}, {"order": "spins opposed in 1/3 of the Rh–Rh pairs at 6.10 Å", "energy_meV_per_magnetic_atom": -21}, {"order": "parallel spins", "energy_meV_per_magnetic_atom": 0}]}, "structure": {"cell": {"a": 8.625}, "sites": [["Ra", "8c", 0.25, 0.25, 0.25], ["Sr", "4a", 0, 0, 0], ["Rh", "4b", 0.5, 0.5, 0.5], ["O", "24e", 0.2769, 0, 0]], "relaxed_in": "r²SCAN", "starting_structure": "a guess, made by putting other elements into another crystal's structure, with its cell estimated from like compounds, by learned potentials and a fit to DFT's volumes"}, "ground_state": {"method": "r²SCAN", "program": "dft", "energy_above_hull_meV_per_atom": 0}, "notes_on_the_results": {"notes": ["By their coarse meshes of k-points, the list's energies can be several meV off.", "The crystal's relaxation began in space group P2_1/c with 20 atoms in the primitive cell, and ended within 0.03 Å of the higher symmetry of space group Fm-3m.", "Spins are opposed in 2/3 of the Rh–Rh pairs at 6.10 Å and in none at 8.62 Å. The spins form alternating (100) layers, 4.3 Å apart. With its spins parallel, the net moment is 3.00 μB per formula unit, which counts the spin outside the spheres too.", "This is the lowest state found from nine collinear starts. The list's distances and energies, per Rh, are from rougher runs with fewer k-points, on the structure relaxed from parallel spins. With the two compared states relaxed and with the full k-points, this state lies 40 meV per Rh below parallel spins. The list leaves out the state without moments, which lies at +585.", "Without a U, the gap in r²SCAN of a compound with moments on an open d shell can be several times too narrow."]}}